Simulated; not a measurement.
{"formula": "HfNi4Si2", "space_group": "P4_2/mnm", "property": "orbital make-up of the electronic states", "method": {"name": "r²SCAN, with Löwdin's projections of the states", "program": "our DFT code", "known_error": "In our tests on 61 crystals, our DFT code and VASP agreed within 0.05 eV on a centre and 1 point on a share nine times in ten, but another choice of orbitals often changes a share by 10 to 60% of itself, and typically moves a centre by 0.1 eV, or by 0.3 for an early metal's d and 0.7 for a metal's p."}, "notes": ["Our DFT code projects the states on free atoms' orbitals, made orthogonal by Löwdin's method, and our own script averages over energy, so counts and shares are approximate.", "A shell's centre is the mean energy of the middle 80% of its filled states, over all its element's atoms, and its marks are the means around their 10% and 90% points. Its count includes its share of the bonds, so a formally empty shell has one too.", "Energies are from the Fermi level, and states are counted down to −12 eV, or −17 for Hf 5d and Si 3p. A shell may have gaps between its marks, so its centre is a mean and needn't be a level. Weight in a distant band can pull a mark far out, and the centre too.", "Densities of states are of both spins, and are converged to about 5%, except beside narrow peaks and in dips. Those at the Fermi level are averaged over about 0.1 eV, so beside a steep edge they take in its tail.", "The rest of the states lies in shells that aren't named, such as most elements' outer s, or in no orbital, as between the atoms. Most metals' empty p shells aren't projected on, so their neighbours' counts and shares take in part of that weight.", "These states are calculated without spin–orbit coupling, which would split Hf 5d."], "values": {"filled_shells": {"Hf 5d": {"electrons_per_atom": 3.2, "centre_eV": -3.03, "lower_mark_eV": -7.7, "upper_mark_eV": -0.4}, "Ni 3d": {"electrons_per_atom": 8.9, "centre_eV": -2.31, "lower_mark_eV": -4.2, "upper_mark_eV": -0.8}, "Si 3p": {"electrons_per_atom": 3.2, "centre_eV": -4.31, "lower_mark_eV": -6.6, "upper_mark_eV": -1.3}}, "states_at_the_fermi_level_per_eV_per_atom": 0.63, "mean_states_per_eV_per_atom_in_ranges_from_the_fermi_level": {"−1.5 to 0 eV": 1.14, "−0.3 to 0 eV": 0.8, "0 to 0.3 eV": 0.62, "0 to 1.5 eV": 0.45}, "shares_at_the_fermi_level_percent": {"Ni 3d": 61, "Hf 5d": 18, "Si 3p": 15, "the rest": 6}, "states_at_the_fermi_level_per_eV_per_atom_of_its_element": {"Hf 5d": 0.78, "Ni 3d": 0.67, "Si 3p": 0.34}}, "structure": {"cell": {"a": 6.895, "c": 3.631}, "sites": [["Hf", "2a", 0, 0, 0], ["Ni", "8i", 0.1594, 0.588, 0], ["Si", "4f", 0.2807, 0.2807, 0]], "relaxed_in": "r²SCAN", "starting_structure": "a guess, made by putting other elements into a structure that a learned potential had relaxed, and scaling its cell"}, "ground_state": {"method": "r²SCAN", "program": "our DFT code", "energy_above_hull_meV_per_atom": 73, "magnetic_order": "none"}, "notes_on_the_results": {"notes": ["Within 1.5 eV of the Fermi level the density of states, per eV and atom and averaged over about 0.1 eV, is highest (1.81) at −1.10 eV. Within 1.5 eV of the Fermi level it is lowest (0.22) at +1.00 eV."]}, "run_times": {"this_property": ["Our DFT code, r²SCAN single point with density of states (14 atoms, 250 k-points, 1,800-point k-mesh for the density of states): 39 s on 16 vCPUs (Intel Xeon)."]}}